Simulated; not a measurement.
{"formula": "La2Pt3Au4", "space_group": "Fmmm", "property": "orbital make-up of the electronic states", "method": {"name": "r²SCAN, with Löwdin's projections of the states", "program": "our DFT code", "known_error": "In our tests on 61 crystals, our DFT code and VASP agreed within 0.05 eV on a centre and 1 point on a share nine times in ten, but another choice of orbitals often changes a share by 10 to 60% of itself, and typically moves a centre by 0.1 eV, or by 0.3 for an early metal's d and 0.7 for a metal's p."}, "notes": ["Our DFT code projects the states on free atoms' orbitals, made orthogonal by Löwdin's method, and our own script averages over energy, so counts and shares are approximate.", "A shell's centre is the mean energy of the middle 80% of its filled states, over all its element's atoms, and its marks are the means around their 10% and 90% points. Its count includes its share of the bonds, so a formally empty shell has one too.", "Energies are from the Fermi level, and states are counted down to −12 eV, or −17 for La 5d. A shell may have gaps between its marks, so its centre is a mean and needn't be a level. Weight in a distant band can pull a mark far out, and the centre too.", "Densities of states are of both spins, and are converged to about 5%, except beside narrow peaks and in dips. Those at the Fermi level are averaged over about 0.1 eV, so beside a steep edge they take in its tail.", "The rest of the states lies in shells that aren't named, such as most elements' outer s, or in no orbital, as between the atoms. Most metals' empty p shells aren't projected on, so their neighbours' counts and shares take in part of that weight.", "The d shell of La is wide enough to take in part of the neighbours' states, so its weight in the filled states and at the Fermi level can be too high.", "The f shell of La is empty in the free atom, so its count is mixed in from other states, and its weight in the filled states and at the Fermi level depends much on the projection.", "These states are calculated without spin–orbit coupling, which would split Au 5d and Pt 5d."], "values": {"filled_shells": {"La 5d": {"electrons_per_atom": 2.2, "centre_eV": -3.45, "lower_mark_eV": -6.3, "upper_mark_eV": -0.6}, "La 4f": {"electrons_per_atom": 0.2, "centre_eV": -2.79, "lower_mark_eV": -5.4, "upper_mark_eV": -0.5}, "Pt 5d": {"electrons_per_atom": 9.0, "centre_eV": -3.27, "lower_mark_eV": -5.6, "upper_mark_eV": -1.3}, "Au 5d": {"electrons_per_atom": 9.6, "centre_eV": -4.61, "lower_mark_eV": -6.0, "upper_mark_eV": -2.9}}, "states_at_the_fermi_level_per_eV_per_atom": 0.4, "mean_states_per_eV_per_atom_in_ranges_from_the_fermi_level": {"−1.5 to 0 eV": 0.55, "−0.3 to 0 eV": 0.3, "0 to 0.3 eV": 0.45, "0 to 1.5 eV": 0.48}, "shares_at_the_fermi_level_percent": {"La 5d": 35, "Pt 5d": 21, "Au 5d": 7, "La 4f": 4, "the rest": 34}, "states_at_the_fermi_level_per_eV_per_atom_of_its_element": {"La 5d": 0.62, "La 4f": 0.063, "Pt 5d": 0.25, "Au 5d": 0.06}}, "structure": {"cell": {"a": 5.493, "b": 9.349, "c": 14.06}, "sites": [["La", "8i", 0, 0, 0.3722], ["Pt", "4a", 0, 0, 0], ["Pt", "8e", 0.25, 0.25, 0], ["Au", "16m", 0, 0.1589, 0.1733]], "relaxed_in": "r²SCAN", "starting_structure": "a guess, made by putting other elements into another crystal's structure, and relaxing or resizing it with learned potentials"}, "ground_state": {"method": "r²SCAN", "program": "our DFT code", "energy_above_hull_meV_per_atom": 3, "magnetic_order": "none"}, "notes_on_the_results": {"notes": ["Within 1.5 eV of the Fermi level the density of states, per eV and atom and averaged over about 0.1 eV, is highest (1.45) at −1.30 eV. It stays above half of that from −1.48 to −1.12 eV. Within 1.5 eV of the Fermi level it is lowest (0.27) at −0.20 eV."]}, "run_times": {"this_property": ["Our DFT code, r²SCAN single point with density of states (9 atoms, 8×8×8 k-mesh, 15×15×15 k-mesh for the density of states): 38 s on 16 vCPUs (AMD EPYC)."]}}